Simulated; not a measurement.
{"material": "I4/m Ti₅Se₄(100) on F-43m GaSb(110)", "family": "metals on semiconductors and insulators", "design": {"substrate": "GaSb", "film": "Ti5Se4", "fit": 1}, "method": "One abrupt interface between two stoichiometric slabs in vacuum, at 0 K, with the film strained to the substrate. Indices are on the axes of each space group's standard setting. Each crystal was relaxed beforehand in r²SCAN+rVV10 in VASP. The learned potential PET-MAD ranked its faces and endings, and with D3 chose the arrangement, and but for magnetic metals and some other magnets set the film's thinning and inner displacements and each slab's far face, which DFT holds as they are. r²SCAN+rVV10 in our DFT code (PAW, 480 eV, dipole correction) relaxed up to 6 Å on each side of the interface, and the same atoms of each slab alone, for up to three pairs of endings. The values are those of the pair with the highest work of separation less the cost of its two cuts, which is the potential's less what the bare slabs gain in DFT. Band edges are those of the unstrained bulk crystals in HSE06, plus any spin–orbit shift from r²SCAN in VASP, lined up by the atoms' potentials in each slab's middle, and followed to the interface along any field there.", "check_against_measurements": {"summary": "The barriers were compared with published measurements on 249 pairs, whatever face was measured and with a pair's two barriers related by its measured gap, and were 0.45 eV off for electrons and 0.53 for holes (root mean square), with the largest misses on wide gaps. Their differences between two substrates under one metal beat predicting none, though for electrons only narrowly without the gaps of over 5 eV, but those between two metals on one substrate didn't: they were 0.44 eV off against 0.38, though 70% of those measured at 0.2 eV or more had the right sign. The works were compared with those of 62 pairs, mostly from liquid drops on ceramics or glass and then raised by 28% (the median by which the solid metals' calculated surface energies exceed their liquids' measured surface tensions), and were 0.76 J/m² too high on average, most of all on nitrides, SiC and diamond, and their differences were worse than predicting none (1.04 against 0.54 J/m²). The dipole is unchecked. Where two metals' barriers were calculated to differ by 0.65 eV or more, the measured difference was typically a third of that, so a ranking of metals is the calculation's, and may not hold in real contacts. The 25 electron barriers that were calculated at 0.6 eV or less, with 1.5 eV or more for holes, were 0.5 eV too low on average. About a fifth of the library was added after this comparison: most of its magnets, ordered alloys and semimetals, every crystal of over 24 atoms, and those with Pr, Nd or a noble gas. Eleven electron barriers with those metals, seven of them Cr's, were then 0.77 eV off, or 0.43 without Cr on BN, which was 2.2 eV too low. Three more were stopped unfinished.", "properties": {"electron barrier": {"bar": "missed, with an error in a change of substrate of 0.63 eV, against a bar of 0.40 and 1.31 for predicting no change", "least_change_taken_as_resolved": "0.65 eV"}, "hole barrier": {"bar": "missed, with an error in a change of substrate of 0.80 eV, against a bar of 0.40 and 1.71 for predicting no change", "least_change_taken_as_resolved": "0.8 eV"}}, "failed": {"a barrier's change between two metals on one substrate": "an error of 0.44 eV, against a bar of 0.40 and 0.38 for predicting no change", "work of separation": "an error in a change of 1.04 J/m², against a bar of 0.45 and 0.54 for predicting no change"}}, "known_limit": "Against measurements of liquid metals on crystals with a gap, this method's works of separation did worse than predicting no change. They are those of ideal, clean faces, and can be many times the measured ones, above all on diamond, SiC and nitrides. Our DFT code often warns that a k-mesh, which is shifted off Γ, lacks the crystal's symmetry. For 107 bulk crystals with that warning, the HSE06 gaps were within 0.1 eV of VASP's. Its effect on the slabs is untested.", "warnings": ["Nothing tests how far the two crystals would react in time, or whether this interface could be grown. Other faces, endings or oxygen contents can give very different values."], "caution": "Some of these results are doubtful; see the notes after them.", "substrate": {"formula": "GaSb", "space_group": "F-43m", "lattice_lengths_A": [6.11, 6.11, 6.11], "face": "(110)", "cells_in_the_ending": 1, "outer_planes_before_relaxing": "GaSb, GaSb at 2.2 Å", "on_the_relaxed_bare_face": "each element's outermost atom lies at a depth of 0.0 Å for Sb and 0.8 Å for Ga", "hse06_gap_eV": 0.61, "r2scan_rvv10_gap_without_spin_orbit_coupling_eV": 0.49, "spin_orbit_coupling_included": true, "bare_ionisation_energy_eV": 4.56, "bare_electron_affinity_eV": 3.94}, "film": {"formula": "Ti5Se4", "space_group": "I4/m", "lattice_lengths_A": [9.658, 9.658, 3.485], "face": "(100)", "cells_in_the_ending": 1, "outer_planes_before_relaxing": "Se, Ti at 0.8 Å, Ti at 1.4 Å, Se at 2.1 Å", "on_the_relaxed_bare_face": "each element's outermost atom lies at a depth of 0.0 Å for Se and 0.9 Å for Ti", "note": "The lattice lengths are the unstrained crystal's, and the bare levels the strained film's.", "bare_work_function_eV": 3.53}, "fit": "3 cells of Ti₅Se₄(100) on 4 of GaSb(110), with [001] along [1-1-1], in 105.6 Å² and 169 atoms; the film is strained by +3.3% and +1.2% in the plane and −2.2% along its normal", "values": {"electron_barrier_eV": 0.74, "hole_barrier_eV": -0.12, "work_of_separation_J_per_m2": 0.47, "shortest_distance_across_A": 2.66, "interface_dipole_eV": -1.16}, "standard_errors": {"electron_barrier_eV": 0.2, "hole_barrier_eV": 0.2, "interface_dipole_eV": 0.2}, "definitions": {"electron_barrier_eV": "The substrate's conduction edge less the Fermi level.", "hole_barrier_eV": "The Fermi level less the substrate's valence edge.", "work_of_separation_J_per_m2": "The energy to part the interface into two relaxed slabs, with the film still strained.", "shortest_distance_across_A": "The shortest distance between an atom of the substrate and one of the film.", "interface_dipole_eV": "How far joining raises the film's levels against the substrate's, from where a common vacuum level puts them.", "standard_errors": "Rough allowances for tied endings, a field in a slab, charge in r²SCAN's bands or a semimetal's gap on the k-mesh. They aren't statistical, and leave out the method's own error."}, "search": ["the learned potential PET-MAD, with D3's dispersion, relaxed 32 placings, and has a work of separation of 0.46 J/m² for this one", "GaSb ends, before relaxing and in one cell of its face, in GaSb, GaSb at 2.2 Å", "Ti₅Se₄ ends, before relaxing and in one cell of its face, in Se, Ti at 0.8 Å, Ti at 1.4 Å, Se at 2.1 Å"], "other_endings": [], "bonding": "shortest distance across 2.66 Å (Ti–Ga, the film's atom first); contacts within 1.17 times their covalent radii and 0.7 Å of both atoms' shortest: Ti–Ga 2.8 per nm² at 2.66–3.24 Å, Ti–Sb 2.8 per nm² at 2.76–2.97 Å, Se–Ga 0.9 per nm² at 2.81 Å", "structure": {"cell_A": [[8.64, 6.11, 0.0], [-8.64, 6.11, 0.0], [0.0, 0.0, 51.2]], "symbols": "Ga Sb Ga Sb Ga Sb Ga Sb Ga Sb Ga Sb Ga Sb Ga Sb Ga Sb Ga Sb Ga Sb Ga Sb Ga Sb Ga Sb Ga Sb Ga Sb Ga Sb Ga Sb Ga Sb Ga Sb Ga Sb Ga Sb Ga Sb Ga Sb Ga Sb Ga Sb Ga Sb Ga Sb Ga Sb Ga Sb Ga Sb Ga Sb Ga Sb Ga Sb Ga Sb Ga Sb Ga Sb Ga Sb Ga Sb Ga Sb Ga Sb Ga Sb Ga Sb Ga Sb Se Ti Ti Se Ti Se Ti Ti Se Se Ti Ti Se Ti Se Ti Ti Se Se Ti Ti Se Ti Se Ti Ti Se Se Ti Ti Se Ti Se Ti Ti Se Se Ti Ti Se Ti Se Ti Ti Se Se Ti Ti Se Ti Se Ti Ti Se Se Ti Ti Se Ti Se Ti Ti Se Se Ti Ti Se Ti Se Ti Ti Se Se Ti Ti Se Ti Se Ti Ti Se", "substrate_atoms": 88, "positions_from_the_learned_potential_A": [[-0.01, 6.57, 7.33], [-2.17, 7.85, 6.55], [-2.16, 9.14, 8.89], [0.0, 10.68, 9.02], [-4.32, 6.12, 11.16], [-2.16, 7.66, 11.13], [-2.16, 9.16, 13.31], [4.32, 4.58, 13.31], [-4.32, 6.11, 15.47], [-2.16, 7.64, 15.47], [-2.16, 9.16, 17.63], [4.32, 4.58, 17.63], [-4.32, 6.11, 19.79], [-2.16, 7.64, 19.79], [-2.16, 9.16, 21.95], [4.32, 4.58, 21.95], [-4.32, 6.09, 24.12], [-2.21, 7.68, 24.15], [-2.25, 9.01, 26.48], [4.4, 4.72, 26.35], [-4.54, 5.79, 28.65], [-2.14, 7.19, 28.56], [-4.33, 6.57, 7.33], [2.15, 1.74, 6.55], [2.16, 3.03, 8.89], [4.32, 4.57, 9.02], [0.0, 0.01, 11.16], [2.16, 1.55, 11.13], [2.16, 3.05, 13.31], [-0.0, 4.58, 13.31], [0.0, 0.0, 15.47], [2.16, 1.53, 15.47], [2.16, 3.05, 17.63], [-0.0, 4.58, 17.63], [0.0, 0.0, 19.79], [-6.48, 7.64, 19.79], [2.16, 3.05, 21.95], [-0.0, 4.58, 21.95], [-0.03, 12.15, 24.14], [-6.49, 7.59, 24.03], [2.29, 3.28, 25.91], [0.05, 4.61, 26.15], [-0.15, 0.47, 27.74], [2.12, 1.7, 27.9], [4.31, 6.57, 7.33], [2.15, 7.85, 6.55], [2.16, 9.14, 8.89], [-4.32, 4.57, 9.02], [0.0, 6.12, 11.16], [2.16, 7.66, 11.13], [2.16, 9.16, 13.31], [-0.0, 10.69, 13.31], [0.0, 6.11, 15.47], [2.16, 7.64, 15.47], [2.16, 9.16, 17.63], [-0.0, 10.69, 17.63], [0.0, 6.11, 19.79], [2.16, 7.64, 19.79], [2.16, 9.16, 21.95], [-0.0, 10.69, 21.95], [-0.03, 6.19, 24.04], [2.17, 7.65, 24.15], [2.17, 9.08, 26.43], [-0.07, 10.53, 26.26], [0.25, 6.42, 28.01], [2.15, 7.94, 28.87], [-0.01, 0.46, 7.33], [-2.17, 1.74, 6.55], [-2.16, 3.03, 8.89], [0.0, 4.57, 9.02], [4.32, 6.12, 11.16], [-2.16, 1.55, 11.13], [-2.16, 3.05, 13.31], [-4.32, 4.58, 13.31], [4.32, 6.11, 15.47], [-2.16, 1.53, 15.47], [-2.16, 3.05, 17.63], [-4.32, 4.58, 17.63], [4.32, 6.11, 19.79], [6.48, 7.64, 19.79], [-2.16, 3.05, 21.95], [-4.32, 4.58, 21.95], [4.35, 6.13, 24.12], [-2.13, 1.55, 24.12], [-2.17, 3.13, 26.27], [-4.37, 4.57, 26.28], [4.21, 6.14, 28.68], [-2.31, 1.75, 28.52], [3.47, 2.95, 44.65], [-5.67, 6.7, 43.72], [4.25, 4.89, 43.12], [-3.34, 6.46, 42.64], [-4.85, 8.59, 41.99], [2.24, 4.68, 41.5], [-5.17, 6.0, 40.8], [4.51, 4.52, 40.19], [-3.75, 3.98, 39.94], [-4.5, 8.1, 39.4], [1.63, 5.55, 39.17], [-3.07, 6.07, 38.56], [1.0, 3.39, 37.89], [-0.53, 5.53, 37.33], [-4.93, 5.65, 36.76], [2.01, 5.0, 36.09], [-2.68, 5.53, 35.46], [3.45, 2.94, 35.3], [-0.19, 5.06, 34.72], [-5.55, 6.54, 34.45], [4.12, 5.05, 33.89], [-3.3, 6.43, 33.09], [-4.87, 8.62, 32.73], [2.24, 4.62, 32.04], [-5.21, 6.18, 31.36], [4.56, 4.64, 30.87], [-4.57, 8.4, 30.21], [0.59, 0.91, 44.65], [0.09, 10.77, 43.72], [1.37, 2.85, 43.12], [-6.22, 4.42, 42.64], [-7.73, 6.56, 41.99], [-0.64, 2.64, 41.5], [0.59, 10.07, 40.8], [1.63, 2.49, 40.19], [2.01, 8.05, 39.94], [-7.38, 6.07, 39.4], [-1.25, 3.51, 39.17], [2.69, 10.14, 38.56], [-1.88, 1.35, 37.89], [-3.41, 3.5, 37.33], [0.83, 9.72, 36.76], [-0.87, 2.97, 36.09], [3.09, 9.59, 35.46], [0.6, 0.91, 35.27], [-3.06, 3.03, 34.72], [0.21, 10.62, 34.43], [1.25, 3.02, 33.87], [-6.17, 4.37, 33.1], [-7.74, 6.54, 32.68], [-0.59, 2.59, 32.08], [0.45, 10.03, 31.46], [1.61, 2.34, 30.78], [-7.5, 5.94, 30.18], [6.35, 4.98, 44.65], [-2.79, 8.74, 43.72], [7.13, 6.93, 43.12], [-0.46, 8.49, 42.64], [-1.97, 10.63, 41.99], [5.12, 6.71, 41.5], [-2.29, 8.03, 40.8], [7.39, 6.56, 40.19], [-0.87, 6.02, 39.94], [-1.62, 10.14, 39.4], [4.51, 7.59, 39.17], [-0.19, 8.11, 38.56], [3.88, 5.42, 37.89], [2.35, 7.57, 37.33], [-2.05, 7.68, 36.76], [4.89, 7.04, 36.09], [0.2, 7.55, 35.48], [6.34, 4.98, 35.27], [2.69, 7.09, 34.71], [-2.71, 8.57, 34.47], [7.03, 7.1, 33.89], [-0.46, 8.41, 33.16], [-1.97, 10.64, 32.67], [5.16, 6.72, 32.16], [-2.33, 8.18, 31.37], [7.36, 6.59, 30.8], [-1.68, 10.28, 30.07]], "relaxed_positions_A": [[-0.01, 6.57, 7.33], [-2.17, 7.85, 6.55], [-2.16, 9.14, 8.89], [0.0, 10.68, 9.02], [-4.32, 6.12, 11.16], [-2.16, 7.66, 11.13], [-2.16, 9.16, 13.31], [4.32, 4.58, 13.31], [-4.32, 6.11, 15.47], [-2.16, 7.64, 15.47], [-2.16, 9.16, 17.63], [4.32, 4.58, 17.63], [-4.32, 6.11, 19.79], [-2.16, 7.64, 19.79], [-2.16, 9.16, 21.95], [4.32, 4.58, 21.95], [-4.32, 6.08, 24.12], [-2.22, 7.67, 24.15], [-2.25, 9.02, 26.46], [4.41, 4.73, 26.36], [-4.57, 5.86, 28.6], [-2.15, 7.22, 28.53], [-4.33, 6.57, 7.33], [2.15, 1.74, 6.55], [2.16, 3.03, 8.89], [4.32, 4.57, 9.02], [0.0, 0.01, 11.16], [2.16, 1.55, 11.13], [2.16, 3.05, 13.31], [0.0, 4.58, 13.31], [0.0, 0.0, 15.47], [2.16, 1.53, 15.47], [2.16, 3.05, 17.63], [0.0, 4.58, 17.63], [0.0, 0.0, 19.79], [-6.48, 7.64, 19.79], [2.16, 3.05, 21.95], [0.0, 4.58, 21.95], [-0.02, 12.17, 24.13], [-6.48, 7.59, 24.03], [2.29, 3.3, 25.92], [0.05, 4.62, 26.14], [-0.16, 0.43, 27.74], [2.1, 1.7, 27.92], [4.31, 6.57, 7.33], [2.15, 7.85, 6.55], [2.16, 9.14, 8.89], [-4.32, 4.57, 9.02], [0.0, 6.12, 11.16], [2.16, 7.66, 11.13], [2.16, 9.16, 13.31], [0.0, 10.69, 13.31], [0.0, 6.11, 15.47], [2.16, 7.64, 15.47], [2.16, 9.16, 17.63], [0.0, 10.69, 17.63], [0.0, 6.11, 19.79], [2.16, 7.64, 19.79], [2.16, 9.16, 21.95], [0.0, 10.69, 21.95], [-0.04, 6.2, 24.03], [2.17, 7.64, 24.15], [2.16, 9.07, 26.41], [-0.07, 10.53, 26.23], [0.25, 6.46, 27.98], [2.15, 7.96, 28.89], [-0.01, 0.46, 7.33], [-2.17, 1.74, 6.55], [-2.16, 3.03, 8.89], [0.0, 4.57, 9.02], [4.32, 6.12, 11.16], [-2.16, 1.55, 11.13], [-2.16, 3.05, 13.31], [-4.32, 4.58, 13.31], [4.32, 6.11, 15.47], [-2.16, 1.53, 15.47], [-2.16, 3.05, 17.63], [-4.32, 4.58, 17.63], [4.32, 6.11, 19.79], [6.48, 7.64, 19.79], [-2.16, 3.05, 21.95], [-4.32, 4.58, 21.95], [4.37, 6.13, 24.11], [-2.12, 1.55, 24.12], [-2.16, 3.13, 26.25], [-4.38, 4.55, 26.28], [4.22, 6.12, 28.71], [-2.31, 1.77, 28.54], [3.48, 2.93, 44.67], [-5.66, 6.69, 43.75], [4.26, 4.88, 43.14], [-3.33, 6.45, 42.66], [-4.84, 8.58, 42.01], [2.25, 4.67, 41.53], [-5.16, 5.98, 40.83], [4.52, 4.51, 40.22], [-3.74, 3.97, 39.96], [-4.49, 8.09, 39.42], [1.64, 5.54, 39.2], [-3.06, 6.06, 38.58], [1.01, 3.37, 37.92], [-0.52, 5.52, 37.35], [-4.92, 5.63, 36.79], [2.02, 4.99, 36.12], [-2.67, 5.52, 35.48], [3.47, 2.94, 35.33], [-0.18, 5.05, 34.75], [-5.56, 6.54, 34.48], [4.1, 5.05, 33.93], [-3.32, 6.45, 33.11], [-4.86, 8.63, 32.76], [2.25, 4.59, 32.06], [-5.26, 6.14, 31.37], [4.55, 4.59, 30.86], [-4.56, 8.34, 30.26], [0.6, 0.9, 44.67], [0.1, 10.76, 43.75], [1.38, 2.84, 43.14], [-6.21, 4.41, 42.66], [-7.72, 6.54, 42.01], [-0.63, 2.63, 41.53], [0.6, 10.06, 40.83], [1.64, 2.47, 40.22], [2.02, 8.04, 39.96], [-7.37, 6.06, 39.42], [-1.24, 3.5, 39.2], [2.7, 10.13, 38.58], [-1.87, 1.34, 37.92], [-3.4, 3.48, 37.35], [0.84, 9.71, 36.79], [-0.86, 2.95, 36.12], [3.09, 9.58, 35.48], [0.59, 0.9, 35.28], [-3.06, 3.02, 34.75], [0.21, 10.61, 34.45], [1.27, 3.02, 33.92], [-6.18, 4.39, 33.11], [-7.77, 6.53, 32.69], [-0.57, 2.59, 32.08], [0.51, 10.0, 31.41], [1.61, 2.37, 30.75], [-7.52, 5.98, 30.18], [6.36, 4.97, 44.67], [-2.78, 8.72, 43.75], [7.14, 6.91, 43.14], [-0.45, 8.48, 42.66], [-1.96, 10.62, 42.01], [5.13, 6.7, 41.53], [-2.28, 8.02, 40.83], [7.4, 6.55, 40.22], [-0.86, 6.01, 39.96], [-1.61, 10.13, 39.42], [4.52, 7.57, 39.2], [-0.18, 8.1, 38.58], [3.89, 5.41, 37.92], [2.36, 7.56, 37.35], [-2.04, 7.67, 36.79], [4.9, 7.03, 36.12], [0.21, 7.54, 35.5], [6.34, 4.99, 35.27], [2.69, 7.09, 34.75], [-2.68, 8.58, 34.48], [7.03, 7.11, 33.91], [-0.45, 8.42, 33.15], [-1.95, 10.64, 32.66], [5.16, 6.68, 32.15], [-2.28, 8.17, 31.34], [7.33, 6.61, 30.77], [-1.64, 10.27, 30.05]], "largest_force_eV_per_A": 0.039}, "notes_on_the_results": {"warnings": ["The Fermi level has reached r²SCAN's own valence band, whose carriers hold it back, so the barriers are less sure. The edges are read just behind the relaxed atoms.", "A negative barrier's size isn't reliable, since the edges were corrected after the charge had settled, and the k-mesh misses the band's extremum. It means that there is little or no barrier, and that the other is about the gap."]}, "run_times": ["structure search with the learned potential PET-MAD and D3 (169 atoms): 341 s on 16 vCPUs (AMD EPYC).", "r²SCAN+rVV10 potentials and edges of a bulk crystal in our DFT code (2 atoms): 4 s on 16 vCPUs (AMD EPYC).", "HSE06 band edges of a bulk crystal in our DFT code (2 atoms): 8 s on 16 vCPUs (AMD EPYC).", "r²SCAN+rVV10 relaxation of a slab in our DFT code, 3 runs (81 to 169 atoms): 84 to 569 s each on 16 vCPUs (AMD EPYC).", "r²SCAN+rVV10 single point of a slab in our DFT code (169 atoms): 404 s on 60 vCPUs (Intel Xeon).", "r²SCAN+rVV10 single point of a slab in our DFT code, 2 runs (81 to 88 atoms): 135 to 234 s each on 16 vCPUs (AMD EPYC, Intel Xeon)."]}